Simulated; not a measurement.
{"formula": "Sr6Mg2N", "space_group": "Fm-3m", "property": "orbital make-up of the electronic states", "method": {"name": "r²SCAN, with Löwdin's projections of the states", "program": "our DFT code", "known_error": "In our tests on 61 crystals, our DFT code and VASP agreed within 0.05 eV on a centre and 1 point on a share nine times in ten, but another choice of orbitals often changes a share by 10 to 60% of itself, and typically moves a centre by 0.1 eV, or by 0.3 for an early metal's d and 0.7 for a metal's p."}, "notes": ["Our DFT code projects the states on free atoms' orbitals, made orthogonal by Löwdin's method, and our own script averages over energy, so counts and shares are approximate.", "A shell's centre is the mean energy of the middle 80% of its filled states, over all its element's atoms, and its marks are the means around their 10% and 90% points. Its count includes its share of the bonds, so a formally empty shell has one too.", "What a shell has below the lowest energy that is counted, as in the 2s bands of N, O and F, is left out, so its count can be short.", "Energies are from the Fermi level, and states are counted down to −12 eV. A shell may have gaps between its marks, so its centre is a mean and needn't be a level. Weight in a distant band can pull a mark far out, and the centre too.", "Densities of states are of both spins, and are converged to about 5%, except beside narrow peaks and in dips. Those at the Fermi level are averaged over about 0.1 eV, so beside a steep edge they take in its tail.", "The rest of the states lies in shells that aren't named, such as most elements' outer s, or in no orbital, as between the atoms. Most metals' empty p shells aren't projected on, so their neighbours' counts and shares take in part of that weight.", "The empty d shell of Sr is projected on for the shares, and not for the counts.", "The d shell of Sr is wide enough to take in part of the neighbours' states, so its weight at the Fermi level can be too high."], "caution": "The crystal's structure or ground state is in some doubt; see the notes after the results.", "values": {"filled_shells": {"N 2p": {"electrons_per_atom": 4.9, "centre_eV": -2.48, "lower_mark_eV": -2.8, "upper_mark_eV": -1.5}}, "states_at_the_fermi_level_per_eV_per_atom": 0.79, "mean_states_per_eV_per_atom_in_ranges_from_the_fermi_level": {"−1.5 to 0 eV": 0.6, "−0.3 to 0 eV": 0.7, "0 to 0.3 eV": 0.8, "0 to 1.5 eV": 0.78}, "shares_at_the_fermi_level_percent": {"Sr 4d": 69, "N 2p": 1, "the rest": 31}, "states_at_the_fermi_level_per_eV_per_atom_of_its_element": {"Sr 4d": 0.81, "N 2p": 0.042}}, "structure": {"cell": {"a": 11.061}, "sites": [["Sr", "24e", 0.2351, 0, 0], ["Mg", "8c", 0.25, 0.25, 0.25], ["N", "4a", 0, 0, 0]], "relaxed_in": "r²SCAN", "starting_structure": "a guess, made by putting other elements into another crystal's structure, and relaxing or resizing it with learned potentials"}, "ground_state": {"method": "r²SCAN", "program": "our DFT code", "energy_above_hull_meV_per_atom": 7, "magnetic_order": "ferromagnetic"}, "notes_on_the_results": {"notes": ["Within 1.5 eV of the Fermi level the density of states, per eV and atom and averaged over about 0.1 eV, is highest (1.19) at the upper end of that range. Within 1.5 eV of the Fermi level it is lowest (0.26) at the lower end of that range.", "The remaining notes are on the crystal's structure and ground state.", "DFT often gives a metal weak moments that the real one lacks, so this one's may not be real."]}, "run_times": {"this_property": ["Our DFT code, r²SCAN single point with density of states, 4 runs (9 atoms, 11×11×11 k-mesh for the density of states, spin-polarised): from 27 s (6×6×6 k-mesh) to 50 s (9×9×9 k-mesh) on 16 vCPUs (AMD EPYC), summing to 2.5 min.", "Of these, the runs added for the analysis of the shells (methods run: r²SCAN) used 18 vCPU-minutes.", "Of these, the runs added for the analysis of the Fermi level (methods run: r²SCAN) used 21 vCPU-minutes.", "A calculation may also rest on runs that weren't added for it."]}}